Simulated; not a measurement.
{"material": "P2₁2₁2 As₂SO₆(001) on I4/mmm Ba₂ZrO₄(001)", "family": "junctions of semiconductors and insulators", "design": {"substrate": "Ba2ZrO4", "film": "As2SO6", "fit": 1}, "method": "One abrupt interface between two stoichiometric slabs in vacuum, at 0 K, with the film strained to the substrate. Indices are on the axes of each space group's standard setting. Each crystal was relaxed beforehand in r²SCAN+rVV10 in VASP. The learned potential PET-MAD ranked its faces and endings, and with D3 chose the arrangement, and but for magnetic metals and some other magnets set the film's thinning and inner displacements and each slab's far face, which DFT holds as they are. r²SCAN+rVV10 in our DFT code (PAW, 480 eV, dipole correction) relaxed up to 6 Å on each side of the interface, and the same atoms of each slab alone, for up to three pairs of endings. The values are those of the pair with the highest work of separation less the cost of its two cuts, which is the potential's less what the bare slabs gain in DFT. Band edges are those of the unstrained bulk crystals in HSE06, plus any spin–orbit shift from r²SCAN in VASP, lined up by the atoms' potentials in each slab's middle, and followed to the interface along any field there.", "check_against_measurements": {"summary": "The valence offsets were compared with published measurements on 103 pairs, whatever face was measured, and the conduction offsets on 40, many of them derived from measured gaps. They were 0.91 and 0.93 eV off (root mean square). Half of the valence offsets were within 0.38 eV, but 19 missed by over 1 eV, and the worst by 3.9 eV. Sorted afterwards, those with a face that is said to be made neutral by a partly filled plane, or with a warning of a field, did no better than predicting no change, and those with a gap of over 6 eV were about 1.2 eV off. The work and the dipole are unchecked. About a fifth of the library was added after this comparison: most of its magnets, ordered alloys and semimetals, every crystal of over 24 atoms, and those with Pr, Nd or a noble gas.", "properties": {"valence offset": {"bar": "missed, with a mean error in a change of 0.92 eV, against a bar of 0.35 and 1.76 for predicting no change", "least_change_taken_as_resolved": "0.95 eV"}, "conduction offset": {"bar": "missed, with a mean error in a change of 0.70 eV, against a bar of 0.35 and 1.42 for predicting no change", "least_change_taken_as_resolved": "0.95 eV"}}}, "known_limit": "Our DFT code often warns that a k-mesh, which is shifted off Γ, lacks the crystal's symmetry. For 107 bulk crystals with that warning, the HSE06 gaps were within 0.1 eV of VASP's. Its effect on the slabs is untested.", "warnings": ["Nothing tests how far the two crystals would react in time, or whether this interface could be grown. Other faces, endings or oxygen contents can give very different values."], "caution": "Some of these results are doubtful; see the notes after them.", "substrate": {"formula": "Ba2ZrO4", "space_group": "I4/mmm", "lattice_lengths_A": [4.182, 4.182, 13.431], "face": "(001)", "cells_in_the_ending": 1, "outer_planes_before_relaxing": "BaO, ZrO₂ at 2.1 Å", "on_the_relaxed_bare_face": "each element's outermost atom lies at a depth of 0.0 Å for O, 0.1 Å for Ba and 2.1 Å for Zr", "hse06_gap_eV": 4.61, "r2scan_rvv10_gap_without_spin_orbit_coupling_eV": 3.61, "spin_orbit_coupling_included": true, "bare_ionisation_energy_eV": 4.76, "bare_electron_affinity_eV": 0.15}, "film": {"formula": "As2SO6", "space_group": "P2_12_12", "lattice_lengths_A": [4.614, 11.477, 4.665], "face": "(001)", "cells_in_the_ending": 1, "outer_planes_before_relaxing": "O₂, As₂S at 0.8 Å, O₂ at 1.1 Å, O₄ at 1.7 Å", "on_the_relaxed_bare_face": "each element's outermost atom lies at a depth of 0.0 Å for O, 0.8 Å for S and 0.9 Å for As", "note": "The lattice lengths are the unstrained crystal's, and the bare levels the strained film's.", "hse06_gap_eV": 5.72, "r2scan_rvv10_gap_without_spin_orbit_coupling_eV": 4.84, "spin_orbit_coupling_included": true, "bare_ionisation_energy_eV": 7.86, "bare_electron_affinity_eV": 2.14}, "fit": "2 cells of As₂SO₆(001) on 6 of Ba₂ZrO₄(001), with [100] along [2-10], in 104.9 Å² and 270 atoms; the film is strained by +4.1% and −4.8% in the plane and +0.6% along its normal", "values": {"valence_offset_eV": -0.94, "conduction_offset_eV": 0.17, "work_of_separation_J_per_m2": 0.54, "shortest_distance_across_A": 1.73, "interface_dipole_eV": 2.17, "alignment": "straddling (type I), with the lower conduction edge in Ba₂ZrO₄ and the higher valence edge in Ba₂ZrO₄"}, "standard_errors": {"valence_offset_eV": 0.06, "conduction_offset_eV": 0.06, "interface_dipole_eV": 0.06}, "definitions": {"valence_offset_eV": "The film's valence edge less the substrate's.", "conduction_offset_eV": "The film's conduction edge less the substrate's.", "work_of_separation_J_per_m2": "The energy to part the interface into two relaxed slabs, with the film still strained.", "shortest_distance_across_A": "The shortest distance between an atom of the substrate and one of the film.", "interface_dipole_eV": "How far joining raises the film's levels against the substrate's, from where a common vacuum level puts them.", "standard_errors": "Rough allowances for tied endings, a field in a slab, charge in r²SCAN's bands or a semimetal's gap on the k-mesh. They aren't statistical, and leave out the method's own error."}, "search": ["the learned potential PET-MAD, with D3's dispersion, relaxed 32 placings, and has a work of separation of 0.52 J/m² for this one", "Ba₂ZrO₄ ends, before relaxing and in one cell of its face, in BaO, ZrO₂ at 2.1 Å", "As₂SO₆ ends, before relaxing and in one cell of its face, in O₂, As₂S at 0.8 Å, O₂ at 1.1 Å, O₄ at 1.7 Å", "As₂SO₆ is chiral, and the search may have laid it in either hand"], "other_endings": [], "bonding": "shortest distance across 1.73 Å (As–O, the film's atom first); contacts within 1.17 times their covalent radii and 0.7 Å of both atoms' shortest: As–O 1.0 per nm² at 1.73 Å, O–Ba 3.8 per nm² at 2.70–2.84 Å, S–Ba 1.0 per nm² at 3.41 Å, As–Ba 1.9 per nm² at 3.80–3.89 Å", "structure": {"cell_A": [[4.182, 8.363, 0.0], [-8.363, 8.363, 0.0], [0.0, 0.0, 51.2]], "symbols": "O Ba Zr O O Ba O O Ba Zr O O Ba O O Ba Zr O O Ba O O Ba Zr O O Ba O O Ba Zr O O Ba O O Ba Zr O O Ba O O Ba Zr O O Ba O O Ba Zr O O Ba O O Ba Zr O O Ba O O Ba Zr O O Ba O O Ba Zr O O Ba O O Ba Zr O O Ba O O Ba Zr O O Ba O O Ba Zr O O Ba O O Ba Zr O O Ba O O Ba Zr O O Ba O O Ba Zr O O Ba O O Ba Zr O O Ba O O O S As As O O O O O O O O As As S O O O O S As As O O O O O O O O As As S O O O O S As As O O O O O O O O As As S O O O O S As As O O O O O O O O As As S O O O O S As As O O O O O O O O As As S O O O O S As As O O O O O O O O As As S O O O O S As As O O O O O O O O As As S O O O O S As As O O O O O O O O As As S O O", "substrate_atoms": 126, "positions_from_the_learned_potential_A": [[-0.01, 12.55, 6.72], [-2.09, 6.28, 6.84], [-0.0, 12.55, 8.79], [-2.1, 4.18, 8.79], [-4.19, 6.27, 8.79], [-2.09, 6.27, 10.79], [-4.19, 4.19, 10.94], [-2.09, 6.27, 13.4], [-4.18, 4.18, 13.53], [-2.09, 6.27, 15.52], [-4.18, 6.27, 15.52], [-2.09, 4.18, 15.52], [-4.18, 4.18, 17.5], [-2.09, 6.27, 17.64], [-0.01, 12.51, 20.04], [-2.06, 6.27, 20.26], [0.01, 12.53, 22.19], [-2.08, 4.18, 22.18], [-4.16, 6.25, 22.11], [-2.22, 6.26, 24.23], [-4.07, 4.12, 24.25], [-4.19, 8.37, 6.72], [-2.09, 10.46, 6.84], [-4.18, 8.37, 8.79], [-2.1, 8.36, 8.79], [-4.19, 10.46, 8.79], [-2.09, 10.45, 10.79], [-4.19, 8.37, 10.94], [-2.09, 10.45, 13.4], [-4.18, 8.36, 13.53], [-2.09, 10.45, 15.52], [-4.18, 10.45, 15.52], [-2.09, 8.36, 15.52], [-4.18, 8.36, 17.5], [-2.09, 10.45, 17.64], [-4.16, 8.43, 20.07], [-2.1, 10.44, 20.26], [-4.19, 8.36, 22.25], [-2.09, 8.36, 22.25], [-4.18, 10.45, 22.38], [-1.99, 10.49, 24.27], [-4.24, 8.11, 24.25], [-4.19, 12.55, 6.72], [-6.27, 6.28, 6.84], [-4.18, 12.55, 8.79], [-2.1, 12.54, 8.79], [-4.19, 14.64, 8.79], [-2.09, 14.64, 10.79], [-4.19, 12.55, 10.94], [-2.09, 14.64, 13.4], [-4.18, 12.54, 13.53], [-2.09, 14.64, 15.52], [-4.18, 14.64, 15.52], [-2.09, 12.54, 15.52], [-4.18, 12.54, 17.5], [-2.09, 14.64, 17.64], [-4.15, 12.48, 20.07], [-2.09, 14.63, 20.25], [-4.18, 12.54, 22.25], [-2.08, 12.52, 22.24], [-4.18, 14.65, 22.11], [-2.09, 14.63, 24.2], [-4.23, 12.81, 24.25], [4.17, 8.37, 6.72], [-6.27, 10.46, 6.84], [4.18, 8.37, 8.79], [-6.28, 8.36, 8.79], [-0.01, 2.09, 8.79], [-6.28, 10.45, 10.79], [-0.01, 0.01, 10.94], [-6.27, 10.45, 13.4], [0.0, 0.0, 13.53], [-6.27, 10.45, 15.52], [-0.0, 2.09, 15.52], [-6.27, 8.36, 15.52], [0.0, 0.0, 17.5], [-6.27, 10.45, 17.64], [-0.03, 0.04, 20.05], [-6.27, 10.46, 20.26], [0.0, 0.01, 22.21], [-6.27, 8.37, 22.16], [-0.01, 2.09, 22.15], [-6.32, 10.4, 24.31], [0.03, 0.08, 24.28], [-0.01, 4.19, 6.72], [2.09, 6.28, 6.84], [-0.0, 4.18, 8.79], [2.09, 4.18, 8.79], [-0.01, 6.27, 8.79], [2.09, 6.27, 10.79], [-0.01, 4.19, 10.94], [2.09, 6.27, 13.4], [-0.0, 4.18, 13.53], [2.09, 6.27, 15.52], [0.0, 6.27, 15.52], [2.09, 4.18, 15.52], [-0.0, 4.18, 17.5], [2.09, 6.27, 17.64], [0.02, 4.26, 20.08], [2.07, 6.27, 20.26], [0.0, 4.17, 22.27], [-6.27, 12.55, 22.2], [0.0, 6.27, 22.37], [2.17, 6.22, 24.24], [0.02, 4.04, 24.31], [-0.01, 8.37, 6.72], [-2.09, 2.09, 6.84], [-0.0, 8.37, 8.79], [2.09, 8.36, 8.79], [-0.01, 10.46, 8.79], [2.09, 10.45, 10.79], [-0.01, 8.37, 10.94], [2.09, 10.45, 13.4], [-0.0, 8.36, 13.53], [2.09, 10.45, 15.52], [0.0, 10.45, 15.52], [2.09, 8.36, 15.52], [-0.0, 8.36, 17.5], [2.09, 10.45, 17.64], [0.0, 8.28, 20.09], [2.1, 10.44, 20.25], [0.0, 8.36, 22.28], [2.09, 8.35, 22.25], [0.01, 10.45, 22.13], [2.09, 10.45, 24.23], [-0.01, 8.57, 24.31], [1.21, 10.56, 44.48], [-0.51, 2.29, 44.39], [-1.77, 2.25, 43.69], [-1.39, 11.01, 43.45], [-6.53, 10.13, 43.55], [-3.71, 5.11, 43.27], [-4.19, 16.02, 43.31], [2.37, 9.43, 42.71], [-1.79, 3.45, 42.72], [-4.73, 9.76, 42.76], [-2.99, 11.42, 42.42], [-0.27, 11.22, 42.08], [-7.47, 9.82, 42.07], [-3.26, 4.16, 41.79], [3.79, 8.6, 41.81], [-6.04, 6.31, 41.68], [-5.31, 5.34, 40.89], [-6.9, 7.15, 40.88], [1.12, 10.47, 39.64], [-0.63, 2.18, 39.65], [-1.84, 2.16, 38.86], [-1.35, 10.92, 38.75], [-6.53, 10.12, 38.74], [-3.67, 5.02, 38.51], [-4.21, 16.02, 38.5], [2.31, 9.32, 37.92], [-1.81, 3.35, 37.93], [-4.87, 9.72, 37.83], [-2.99, 11.31, 37.82], [-0.31, 11.18, 37.3], [-7.56, 9.86, 37.29], [-3.31, 4.11, 37.0], [3.8, 8.56, 36.98], [-6.03, 6.33, 36.93], [-5.31, 5.36, 36.14], [-6.76, 7.29, 36.14], [1.12, 10.5, 34.95], [-0.62, 2.18, 34.93], [-1.84, 2.16, 34.17], [-1.35, 10.92, 34.06], [-6.53, 10.12, 34.05], [-3.67, 5.02, 33.82], [-4.21, 16.02, 33.81], [2.31, 9.32, 33.23], [-1.81, 3.35, 33.24], [-4.87, 9.72, 33.14], [-2.99, 11.31, 33.13], [-0.31, 11.18, 32.61], [-7.56, 9.86, 32.59], [-3.31, 4.11, 32.3], [3.8, 8.56, 32.29], [-6.03, 6.33, 32.24], [-5.28, 5.38, 31.43], [-6.79, 7.28, 31.44], [1.13, 10.37, 29.89], [-0.63, 2.12, 29.81], [-1.87, 2.07, 29.07], [-1.32, 10.81, 29.2], [-6.58, 9.79, 29.19], [-3.72, 4.93, 28.95], [-4.35, 15.94, 29.02], [2.3, 9.29, 28.06], [-1.91, 3.28, 28.12], [-4.77, 9.46, 28.45], [-3.11, 11.23, 28.42], [-0.41, 11.09, 27.66], [-7.47, 9.56, 27.62], [-3.47, 4.09, 27.37], [3.82, 8.3, 27.37], [-2.01, 14.46, 27.66], [-1.33, 13.49, 26.83], [-2.86, 15.29, 26.8], [-0.88, 6.38, 44.48], [1.58, 6.47, 44.39], [0.32, 6.43, 43.69], [-3.48, 6.83, 43.45], [-4.44, 14.31, 43.55], [-1.62, 9.29, 43.27], [-6.28, 11.84, 43.31], [0.28, 5.25, 42.71], [0.3, 7.63, 42.72], [-2.64, 13.95, 42.76], [-5.08, 7.24, 42.42], [-2.36, 7.04, 42.08], [-5.38, 14.0, 42.07], [-1.17, 8.34, 41.79], [1.7, 4.41, 41.81], [-3.95, 10.49, 41.68], [-3.22, 9.52, 40.89], [-4.81, 11.34, 40.88], [-0.97, 6.29, 39.64], [1.46, 6.37, 39.65], [0.25, 6.34, 38.86], [-3.44, 6.74, 38.75], [-4.43, 14.3, 38.74], [-1.58, 9.2, 38.51], [-6.3, 11.84, 38.5], [0.22, 5.14, 37.92], [0.28, 7.53, 37.93], [-2.78, 13.9, 37.83], [-5.08, 7.13, 37.82], [-2.4, 7.0, 37.3], [-5.47, 14.04, 37.29], [-1.22, 8.29, 37.0], [1.71, 4.38, 36.98], [-3.94, 10.51, 36.93], [-3.21, 9.54, 36.14], [-4.67, 11.48, 36.14], [-0.97, 6.31, 34.95], [1.47, 6.36, 34.93], [0.25, 6.34, 34.17], [-3.44, 6.74, 34.06], [-4.43, 14.3, 34.05], [-1.58, 9.2, 33.82], [-6.3, 11.84, 33.81], [0.22, 5.14, 33.23], [0.28, 7.53, 33.24], [-2.78, 13.9, 33.14], [-5.08, 7.13, 33.13], [-2.4, 7.0, 32.61], [-5.47, 14.04, 32.59], [-1.22, 8.29, 32.3], [1.71, 4.38, 32.29], [-3.94, 10.51, 32.24], [-3.19, 9.57, 31.43], [-4.7, 11.47, 31.44], [-1.05, 6.39, 30.1], [1.39, 6.61, 30.14], [0.2, 6.32, 29.37], [-3.48, 6.64, 29.22], [-4.6, 14.27, 29.46], [-1.53, 9.09, 28.96], [-6.32, 11.52, 29.05], [0.26, 4.93, 28.77], [0.19, 7.24, 28.15], [-2.82, 13.76, 28.71], [-5.24, 7.01, 28.37], [-2.53, 6.93, 27.7], [-5.5, 13.82, 27.95], [-1.29, 8.2, 27.42], [1.64, 4.2, 27.68], [-3.97, 10.37, 27.54], [-3.12, 9.53, 26.69], [-4.85, 11.2, 26.74]], "relaxed_positions_A": [[-0.01, 12.55, 6.72], [-2.09, 6.28, 6.84], [-0.0, 12.55, 8.79], [-2.1, 4.18, 8.79], [-4.19, 6.27, 8.79], [-2.09, 6.27, 10.79], [-4.19, 4.19, 10.94], [-2.09, 6.27, 13.4], [-4.18, 4.18, 13.53], [-2.09, 6.27, 15.52], [-4.18, 6.27, 15.52], [-2.09, 4.18, 15.52], [-4.18, 4.18, 17.5], [-2.09, 6.27, 17.64], [-0.03, 12.5, 20.07], [-2.05, 6.26, 20.26], [0.02, 12.54, 22.2], [-2.09, 4.16, 22.18], [-4.17, 6.26, 22.17], [-2.12, 6.34, 24.29], [-4.13, 4.1, 24.25], [-4.19, 8.37, 6.72], [-2.09, 10.46, 6.84], [-4.18, 8.37, 8.79], [-2.1, 8.36, 8.79], [-4.19, 10.46, 8.79], [-2.09, 10.45, 10.79], [-4.19, 8.37, 10.94], [-2.09, 10.45, 13.4], [-4.18, 8.36, 13.53], [-2.09, 10.45, 15.52], [-4.18, 10.45, 15.52], [-2.09, 8.36, 15.52], [-4.18, 8.36, 17.5], [-2.09, 10.45, 17.64], [-4.32, 8.37, 20.08], [-2.08, 10.46, 20.26], [-4.17, 8.37, 22.22], [-2.1, 8.35, 22.11], [-4.17, 10.47, 22.22], [-2.05, 10.51, 24.28], [-4.2, 8.29, 24.24], [-4.19, 12.55, 6.72], [-6.27, 6.28, 6.84], [-4.18, 12.55, 8.79], [-2.1, 12.54, 8.79], [-4.19, 14.64, 8.79], [-2.09, 14.64, 10.79], [-4.19, 12.55, 10.94], [-2.09, 14.64, 13.4], [-4.18, 12.54, 13.53], [-2.09, 14.64, 15.52], [-4.18, 14.64, 15.52], [-2.09, 12.54, 15.52], [-4.18, 12.54, 17.5], [-2.09, 14.64, 17.64], [-4.23, 12.61, 20.1], [-2.06, 14.62, 20.24], [-4.19, 12.56, 22.26], [-2.09, 12.56, 22.22], [-4.18, 14.69, 22.34], [-1.96, 14.56, 24.17], [-4.28, 12.57, 24.26], [4.17, 8.37, 6.72], [-6.27, 10.46, 6.84], [4.18, 8.37, 8.79], [-6.28, 8.36, 8.79], [-0.01, 2.09, 8.79], [-6.28, 10.45, 10.79], [-0.01, 0.01, 10.94], [-6.27, 10.45, 13.4], [0.0, 0.0, 13.53], [-6.27, 10.45, 15.52], [0.0, 2.09, 15.52], [-6.27, 8.36, 15.52], [0.0, 0.0, 17.5], [-6.27, 10.45, 17.64], [-0.08, 0.04, 20.18], [-6.24, 10.5, 20.26], [-0.01, 0.01, 22.17], [-6.32, 8.38, 22.31], [-0.04, 2.06, 22.43], [-6.04, 10.42, 24.42], [0.15, 0.12, 24.82], [-0.01, 4.19, 6.72], [2.09, 6.28, 6.84], [-0.0, 4.18, 8.79], [2.09, 4.18, 8.79], [-0.01, 6.27, 8.79], [2.09, 6.27, 10.79], [-0.01, 4.19, 10.94], [2.09, 6.27, 13.4], [0.0, 4.18, 13.53], [2.09, 6.27, 15.52], [0.0, 6.27, 15.52], [2.09, 4.18, 15.52], [0.0, 4.18, 17.5], [2.09, 6.27, 17.64], [0.01, 4.12, 20.12], [2.04, 6.23, 20.26], [-0.01, 4.15, 22.29], [-6.29, 12.55, 22.25], [0.01, 6.26, 22.21], [1.99, 6.06, 24.3], [-0.08, 4.34, 24.33], [-0.01, 8.37, 6.72], [-2.09, 2.09, 6.84], [-0.0, 8.37, 8.79], [2.09, 8.36, 8.79], [-0.01, 10.46, 8.79], [2.09, 10.45, 10.79], [-0.01, 8.37, 10.94], [2.09, 10.45, 13.4], [0.0, 8.36, 13.53], [2.09, 10.45, 15.52], [0.0, 10.45, 15.52], [2.09, 8.36, 15.52], [0.0, 8.36, 17.5], [2.09, 10.45, 17.64], [0.13, 8.35, 20.12], [2.05, 10.47, 20.24], [0.01, 8.35, 22.29], [2.12, 8.35, 22.53], [0.03, 10.44, 22.21], [2.01, 10.59, 24.28], [-0.23, 8.36, 24.31], [1.24, 10.67, 44.45], [-0.48, 2.39, 44.36], [-1.74, 2.36, 43.66], [-1.36, 11.12, 43.42], [-6.5, 10.23, 43.51], [-3.68, 5.21, 43.24], [-4.16, 16.13, 43.28], [2.4, 9.53, 42.68], [-1.76, 3.55, 42.69], [-4.7, 9.87, 42.73], [-2.96, 11.52, 42.39], [-0.24, 11.32, 42.05], [-7.44, 9.92, 42.04], [-3.23, 4.26, 41.76], [3.82, 8.7, 41.78], [-6.01, 6.42, 41.65], [-5.28, 5.45, 40.86], [-6.87, 7.26, 40.85], [1.15, 10.58, 39.61], [-0.6, 2.29, 39.61], [-1.81, 2.26, 38.83], [-1.32, 11.03, 38.72], [-6.49, 10.22, 38.71], [-3.64, 5.13, 38.48], [-4.18, 16.13, 38.47], [2.34, 9.43, 37.89], [-1.78, 3.46, 37.9], [-4.84, 9.83, 37.79], [-2.96, 11.42, 37.78], [-0.28, 11.29, 37.27], [-7.53, 9.96, 37.25], [-3.28, 4.21, 36.96], [3.84, 8.67, 36.95], [-6.0, 6.44, 36.9], [-5.28, 5.47, 36.11], [-6.73, 7.4, 36.1], [1.15, 10.6, 34.91], [-0.59, 2.28, 34.9], [-1.81, 2.26, 34.13], [-1.32, 11.03, 34.03], [-6.49, 10.22, 34.02], [-3.64, 5.13, 33.79], [-4.18, 16.13, 33.78], [2.34, 9.43, 33.19], [-1.78, 3.46, 33.2], [-4.84, 9.83, 33.1], [-2.96, 11.42, 33.09], [-0.28, 11.29, 32.57], [-7.53, 9.96, 32.56], [-3.28, 4.21, 32.27], [3.84, 8.67, 32.25], [-6.0, 6.44, 32.21], [-5.24, 5.49, 31.41], [-6.76, 7.38, 31.41], [1.29, 10.43, 29.94], [-0.55, 1.92, 29.48], [-1.94, 2.03, 28.85], [-1.25, 10.87, 29.25], [-7.2, 9.57, 28.95], [-3.75, 5.09, 28.89], [-4.5, 15.96, 28.89], [2.0, 9.4, 27.83], [-1.87, 3.39, 28.14], [-4.34, 9.33, 28.55], [-2.92, 11.27, 28.45], [-0.33, 11.18, 27.7], [-7.57, 9.47, 27.18], [-3.45, 4.19, 27.38], [3.93, 8.17, 26.47], [-2.07, 14.41, 27.57], [-1.39, 13.44, 26.72], [-3.02, 15.11, 26.63], [-0.85, 6.49, 44.45], [1.61, 6.58, 44.36], [0.35, 6.54, 43.66], [-3.45, 6.94, 43.42], [-4.41, 14.41, 43.51], [-1.59, 9.4, 43.24], [-6.25, 11.95, 43.28], [0.31, 5.35, 42.68], [0.33, 7.74, 42.69], [-2.61, 14.05, 42.73], [-5.05, 7.34, 42.39], [-2.33, 7.14, 42.05], [-5.35, 14.11, 42.04], [-1.14, 8.45, 41.76], [1.73, 4.52, 41.78], [-3.92, 10.6, 41.65], [-3.19, 9.63, 40.86], [-4.78, 11.44, 40.85], [-0.94, 6.39, 39.61], [1.49, 6.47, 39.61], [0.28, 6.44, 38.83], [-3.41, 6.84, 38.72], [-4.4, 14.41, 38.71], [-1.55, 9.31, 38.48], [-6.27, 11.94, 38.47], [0.25, 5.25, 37.89], [0.31, 7.64, 37.9], [-2.75, 14.01, 37.79], [-5.05, 7.24, 37.78], [-2.37, 7.11, 37.27], [-5.44, 14.15, 37.25], [-1.19, 8.4, 36.96], [1.74, 4.49, 36.95], [-3.91, 10.62, 36.9], [-3.18, 9.65, 36.11], [-4.64, 11.58, 36.1], [-0.94, 6.42, 34.91], [1.5, 6.47, 34.9], [0.28, 6.44, 34.13], [-3.41, 6.84, 34.03], [-4.4, 14.41, 34.02], [-1.55, 9.31, 33.79], [-6.27, 11.94, 33.78], [0.25, 5.25, 33.19], [0.31, 7.64, 33.2], [-2.75, 14.01, 33.1], [-5.05, 7.24, 33.09], [-2.37, 7.11, 32.57], [-5.44, 14.15, 32.56], [-1.19, 8.4, 32.27], [1.74, 4.49, 32.25], [-3.91, 10.62, 32.21], [-3.15, 9.67, 31.41], [-4.67, 11.57, 31.42], [-1.11, 6.43, 30.19], [1.31, 6.74, 30.27], [0.15, 6.3, 29.5], [-3.62, 6.86, 29.06], [-4.77, 14.46, 29.51], [-1.31, 9.11, 29.0], [-6.48, 11.2, 28.91], [0.33, 4.81, 29.17], [0.15, 6.97, 28.15], [-2.72, 13.84, 28.73], [-5.27, 7.12, 27.99], [-2.52, 7.06, 27.66], [-5.57, 13.67, 28.04], [-1.2, 8.27, 27.43], [1.49, 4.16, 27.82], [-3.74, 10.26, 27.63], [-2.74, 9.59, 26.73], [-4.66, 11.02, 26.8]], "largest_force_eV_per_A": 0.094}, "notes_on_the_results": {"warnings": ["The slab of As₂SO₆ carries a field, by which its levels are put 0.38 eV lower at the interface than in its middle. The values are less sure for that.", "The joined cell has rearranged, moving an atom of As in As₂SO₆ by 1.2 Å, and another search could end elsewhere."]}, "run_times": ["structure search with the learned potential PET-MAD and D3 (270 atoms): 1,548 s on 16 vCPUs (AMD EPYC).", "r²SCAN+rVV10 potentials and edges of a bulk crystal in our DFT code, 2 runs (7 to 18 atoms): 8 to 10 s each on 16 vCPUs (AMD EPYC, Intel Xeon).", "HSE06 band edges of a bulk crystal in our DFT code, 2 runs (7 to 18 atoms): 9 to 16 s each on 16 vCPUs (AMD EPYC).", "r²SCAN+rVV10 relaxation of a slab in our DFT code, 3 runs (126 to 270 atoms): 92 to 2,697 s each on 16 vCPUs (AMD EPYC).", "r²SCAN+rVV10 single point of a slab in our DFT code, 3 runs (126 to 270 atoms): 87 to 431 s each on 16 vCPUs (AMD EPYC, Intel Xeon)."]}